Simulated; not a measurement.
{"series": "Core-level shifts of the host's atoms around a guest on a site of N next to O on a site of N in wurtzite GaN", "what_changes": "the guest and the charge, and with them at times the shape or the kind of site", "about": "These values are gathered from the members' own records, and the series may have further members that aren't given here. A pair of members is compared in the methods that have both. The methods disagree on it if two put it in opposite orders, each by more than any stated margin, and it's otherwise too close to tell if one is within that margin. Signs are counted likewise. A percentage is null where the mean size is within the margin. Agreement between methods doesn't show that they're right.", "quantities": [{"quantity": "the Ga 2p shift of the defect's own Ga, or else of the one whose bonds it changes most, or if our count of bonds finds none, of the one within 5.5 Å that has the largest initial-state shift, against its own site in the perfect crystal (or, if it's on none, the mean of the sites), in eV", "methods_and_checks": ["Each is a ΔSCF shift in VASP, with a whole core hole, on r²SCAN's structure in a cell of 156 sites, and is positive for a higher binding energy. A small v is a vacancy. This method missed its lab check: r²SCAN's shifts of hosts' atoms were a mean 56% off those measured for the same bonds at surfaces, at interfaces and in films, mostly too large at charged defects and too small at neutral ones, and its shifts of guests were 89% off. That of Si–H in silicon had the wrong sign, and no metal's line was checked."], "members": [{"member": "As_N–O_N(+1)", "note": "The Ga is on or near a site of its own, 2.0 Å from the nearest part of the defect, and has 2 N at 1.91 Å, 1 O at 2.02 Å and 1 As at 2.25 Å.", "r²SCAN": 0.76, "HSE06": 0.78, "PBEsol": 0.71}, {"member": "F_N–O_N(+1)", "note": "The Ga is on or near a site of its own, 2.1 Å from the nearest part of the defect, and has 2 N at 2.00 Å, 1 O at 2.11 Å, 1 F at 2.43 Å and 1 Ga at 2.70 Å.", "r²SCAN": 0.37, "HSE06": 0.39, "PBEsol": 0.36}], "agreement": {"margin": 0.1, "all methods": {"on_each_member's_sign": {"agree": 2, "disagree": 0}, "on_each_pair's_order": {"agree": 1, "disagree": 0}}, "HSE06 against r²SCAN": {"on_each_member's_sign": {"agree": 2, "disagree": 0}, "on_each_pair's_order": {"agree": 1, "disagree": 0}, "mean_difference": 0.02, "mean_absolute_difference_as_percent_of_the_mean_size": 3.5, "mean_absolute_difference_in_changes_between_members_as_percent_of_their_mean_size": 0.0}, "PBEsol against r²SCAN": {"on_each_member's_sign": {"agree": 2, "disagree": 0}, "on_each_pair's_order": {"agree": 1, "disagree": 0}, "mean_difference": -0.03, "mean_absolute_difference_as_percent_of_the_mean_size": 5.3, "mean_absolute_difference_in_changes_between_members_as_percent_of_their_mean_size": 10.3}}}]}